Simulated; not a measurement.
{"material": "Fd-3m La₂Hf₂O₇(110) on F-43m ScNiSb(110)", "family": "junctions of semiconductors and insulators", "design": {"substrate": "ScNiSb", "film": "La2Hf2O7", "fit": 1}, "method": "One abrupt interface between two stoichiometric slabs in vacuum, at 0 K, with the film strained to the substrate. Indices are on the axes of each space group's standard setting. Each crystal was relaxed beforehand in r²SCAN+rVV10 in VASP. The learned potential PET-MAD ranked its faces and endings, and with D3 chose the arrangement, and but for magnetic metals and some other magnets set the film's thinning and inner displacements and each slab's far face, which DFT holds as they are. r²SCAN+rVV10 in our DFT code (PAW, 480 eV, dipole correction) relaxed up to 6 Å on each side of the interface, and the same atoms of each slab alone, for up to three pairs of endings. The values are those of the pair with the highest work of separation less the cost of its two cuts, which is the potential's less what the bare slabs gain in DFT. Band edges are those of the unstrained bulk crystals in HSE06, plus any spin–orbit shift from r²SCAN in VASP, lined up by the atoms' potentials in each slab's middle, and followed to the interface along any field there.", "check_against_measurements": {"summary": "The valence offsets were compared with published measurements on 103 pairs, whatever face was measured, and the conduction offsets on 40, many of them derived from measured gaps. They were 0.91 and 0.93 eV off (root mean square). Half of the valence offsets were within 0.38 eV, but 19 missed by over 1 eV, and the worst by 3.9 eV. Sorted afterwards, those with a face that is said to be made neutral by a partly filled plane, or with a warning of a field, did no better than predicting no change, and those with a gap of over 6 eV were about 1.2 eV off. The work and the dipole are unchecked. About a fifth of the library was added after this comparison: most of its magnets, ordered alloys and semimetals, every crystal of over 24 atoms, and those with Pr, Nd or a noble gas.", "properties": {"valence offset": {"bar": "missed, with a mean error in a change of 0.92 eV, against a bar of 0.35 and 1.76 for predicting no change", "least_change_taken_as_resolved": "0.95 eV"}, "conduction offset": {"bar": "missed, with a mean error in a change of 0.70 eV, against a bar of 0.35 and 1.42 for predicting no change", "least_change_taken_as_resolved": "0.95 eV"}}}, "known_limit": "Our DFT code often warns that a k-mesh, which is shifted off Γ, lacks the crystal's symmetry. For 107 bulk crystals with that warning, the HSE06 gaps were within 0.1 eV of VASP's. Its effect on the slabs is untested.", "warnings": ["Nothing tests how far the two crystals would react in time, or whether this interface could be grown. Other faces, endings or oxygen contents can give very different values."], "caution": "Some of these results are doubtful; see the notes after them.", "substrate": {"formula": "ScNiSb", "space_group": "F-43m", "lattice_lengths_A": [6.066, 6.066, 6.066], "face": "(110)", "cells_in_the_ending": 1, "outer_planes_before_relaxing": "ScNiSb, ScNiSb at 2.1 Å", "on_the_relaxed_bare_face": "each element's outermost atom lies at a depth of 0.0 Å for Sb, 0.2 Å for Sc and 0.3 Å for Ni", "hse06_gap_eV": 0.36, "r2scan_rvv10_gap_without_spin_orbit_coupling_eV": 0.35, "spin_orbit_coupling_included": true, "bare_ionisation_energy_eV": 4.02, "bare_electron_affinity_eV": 3.66}, "film": {"formula": "La2Hf2O7", "space_group": "Fd-3m", "lattice_lengths_A": [10.736, 10.736, 10.736], "face": "(110)", "cells_in_the_ending": 1, "outer_planes_before_relaxing": "O₂, LaHf at 0.3 Å, O₂ at 0.7 Å, La₂Hf₂O₆ at 2.2 Å (the cut goes through a plane of O₄, and leaves it partly filled, with O₂)", "on_the_relaxed_bare_face": "each element's outermost atom lies at a depth of 0.0 Å for O, 0.2 Å for La and 0.4 Å for Hf", "note": "The lattice lengths are the unstrained crystal's, and the bare levels the strained film's.", "hse06_gap_eV": 5.9, "r2scan_rvv10_gap_without_spin_orbit_coupling_eV": 4.76, "spin_orbit_coupling_included": true, "bare_ionisation_energy_eV": 6.6, "bare_electron_affinity_eV": 0.7}, "fit": "1 cell of La₂Hf₂O₇(110) on 3 of ScNiSb(110), with [1-10] along [1-1-2], in 78.1 Å² and 209 atoms; the film is strained by −2.1% and −2.1% in the plane and +1.8% along its normal", "values": {"valence_offset_eV": -3.9, "conduction_offset_eV": 1.64, "work_of_separation_J_per_m2": 0.95, "shortest_distance_across_A": 2.0, "interface_dipole_eV": -1.32, "alignment": "straddling (type I), with the lower conduction edge in ScNiSb and the higher valence edge in ScNiSb"}, "standard_errors": {}, "definitions": {"valence_offset_eV": "The film's valence edge less the substrate's.", "conduction_offset_eV": "The film's conduction edge less the substrate's.", "work_of_separation_J_per_m2": "The energy to part the interface into two relaxed slabs, with the film still strained.", "shortest_distance_across_A": "The shortest distance between an atom of the substrate and one of the film.", "interface_dipole_eV": "How far joining raises the film's levels against the substrate's, from where a common vacuum level puts them."}, "search": ["the learned potential PET-MAD, with D3's dispersion, relaxed 32 placings, and has a work of separation of 0.93 J/m² for this one", "ScNiSb ends, before relaxing and in one cell of its face, in ScNiSb, ScNiSb at 2.1 Å", "La₂Hf₂O₇ ends, before relaxing and in one cell of its face, in O₂, LaHf at 0.3 Å, O₂ at 0.7 Å, La₂Hf₂O₆ at 2.2 Å (the cut goes through a plane of O₄, and leaves it partly filled, with O₂)"], "other_endings": [], "bonding": "shortest distance across 2.00 Å (O–Ni, the film's atom first); contacts within 1.17 times their covalent radii and 0.7 Å of both atoms' shortest: O–Ni 1.3 per nm² at 2.00 Å, O–Sc 2.6 per nm² at 2.01–2.15 Å, La–Sb 2.6 per nm² at 2.97–3.67 Å, La–Ni 1.3 per nm² at 3.52 Å", "structure": {"cell_A": [[4.289, 6.066, 0.0], [-8.578, 6.066, 0.0], [0.0, 0.0, 57.6]], "symbols": "Sc Ni Sb Sc Ni Sb Sc Ni Sb Sc Ni Sb Sc Ni Sb Sc Ni Sb Sc Ni Sb Sc Ni Sb Sc Ni Sb Sc Ni Sb Sc Ni Sb Sc Ni Sb Sc Ni Sb Sc Ni Sb Sc Ni Sb Sc Ni Sb Sc Ni Sb Sc Ni Sb Sc Ni Sb Sc Ni Sb Sc Ni Sb Sc Ni Sb Sc Ni Sb Sc Ni Sb Sc Ni Sb Sc Ni Sb Sc Ni Sb Sc Ni Sb Sc Ni Sb Sc Ni Sb Sc Ni Sb Sc Ni Sb Sc Ni Sb O O La Hf O O La La Hf Hf O O O O O O O O O O La La Hf Hf O O O O La La Hf Hf O O O O O O O O O O La La Hf Hf O O O O La La Hf Hf O O O O O O O O O O La La Hf Hf O O O O La La Hf Hf O O O O O O O O O O La La Hf Hf O O O O La La Hf Hf O O O O O O O O La Hf O O", "substrate_atoms": 99, "positions_from_the_learned_potential_A": [[-4.29, 6.03, 7.33], [-2.14, 10.52, 7.43], [-4.29, 9.08, 7.12], [-2.14, 9.09, 9.38], [-4.29, 7.57, 9.42], [-6.43, 6.08, 9.41], [-4.29, 6.07, 11.54], [-2.15, 10.61, 11.54], [-4.29, 9.1, 11.54], [-2.14, 9.1, 13.67], [-4.29, 7.58, 13.67], [-2.14, 6.07, 13.67], [-4.29, 12.13, 15.81], [-6.43, 4.55, 15.81], [-4.29, 9.1, 15.81], [-2.14, 9.1, 17.96], [-4.29, 7.58, 17.96], [-2.14, 6.07, 17.96], [-4.29, 6.07, 20.1], [-2.14, 10.62, 20.1], [-4.29, 9.1, 20.1], [-2.14, 9.1, 22.25], [-4.29, 7.58, 22.25], [-2.14, 6.07, 22.25], [-4.27, 6.06, 24.4], [-6.44, 4.55, 24.36], [-4.31, 9.1, 24.36], [-2.22, 9.09, 26.44], [-4.3, 7.59, 26.49], [-2.17, 6.06, 26.64], [-4.5, 6.16, 28.95], [-2.18, 10.58, 28.45], [-4.25, 9.12, 28.8], [-4.29, 12.1, 7.33], [2.14, 4.45, 7.43], [0.0, 3.01, 7.12], [-6.43, 9.09, 9.38], [-0.0, 1.51, 9.42], [2.14, 6.08, 9.41], [-8.58, 6.07, 11.54], [2.14, 4.55, 11.54], [-0.0, 3.03, 11.54], [-6.43, 9.1, 13.67], [-0.0, 1.52, 13.67], [-6.43, 6.07, 13.67], [-0.0, 6.07, 15.81], [2.14, 4.55, 15.81], [0.0, 3.03, 15.81], [2.14, 3.03, 17.96], [0.0, 1.52, 17.96], [-6.43, 6.07, 17.96], [0.0, 0.0, 20.1], [2.14, 4.55, 20.1], [-0.0, 3.03, 20.1], [-6.43, 9.1, 22.25], [0.0, 1.52, 22.25], [-6.43, 6.07, 22.25], [-8.57, 6.07, 24.39], [2.15, 4.55, 24.38], [0.02, 3.03, 24.37], [-6.41, 9.12, 26.57], [0.01, 1.52, 26.51], [-6.43, 6.11, 26.51], [-8.56, 6.06, 28.64], [2.17, 4.51, 28.55], [0.03, 3.0, 28.77], [0.0, 6.03, 7.33], [-2.14, 4.45, 7.43], [0.0, 9.08, 7.12], [-2.14, 3.03, 9.38], [-0.0, 7.57, 9.42], [-2.15, 6.08, 9.41], [0.0, 6.07, 11.54], [-2.15, 4.55, 11.54], [-4.29, 3.03, 11.54], [-2.14, 3.03, 13.67], [0.0, 7.58, 13.67], [2.14, 6.07, 13.67], [-4.29, 6.07, 15.81], [-2.14, 4.55, 15.81], [0.0, 9.1, 15.81], [-2.14, 3.03, 17.96], [-0.0, 7.58, 17.96], [2.14, 6.07, 17.96], [0.0, 6.07, 20.1], [-2.14, 4.55, 20.1], [-0.0, 9.1, 20.1], [-2.14, 3.03, 22.25], [-0.0, 7.58, 22.25], [2.14, 6.07, 22.25], [-0.02, 6.04, 24.38], [-2.15, 4.54, 24.4], [-0.0, 9.08, 24.35], [-2.06, 3.04, 26.49], [-0.02, 7.5, 26.39], [2.13, 6.09, 26.53], [0.05, 6.13, 28.81], [-2.18, 4.65, 28.83], [-4.29, 3.16, 28.22], [-2.13, 4.09, 50.47], [-0.19, 6.83, 50.48], [-4.52, 3.3, 50.27], [-2.07, 6.11, 50.09], [-2.46, 8.16, 49.86], [-4.13, 5.8, 49.86], [1.06, 6.22, 48.49], [-1.14, 3.13, 48.47], [-3.29, 9.13, 48.29], [-5.33, 6.25, 48.29], [-3.54, 2.59, 48.41], [0.92, 3.99, 48.34], [-5.1, 8.25, 48.43], [-6.27, 4.53, 48.79], [-1.52, 5.72, 48.27], [-0.93, 0.75, 48.34], [-2.37, 8.25, 46.79], [-4.19, 10.25, 46.79], [-6.68, 6.73, 46.79], [-4.19, 5.67, 46.79], [2.03, 3.21, 46.52], [-4.24, 3.09, 46.32], [-2.18, 6.19, 46.37], [-0.11, 0.17, 46.52], [-2.05, 4.2, 46.05], [-0.28, 2.16, 46.04], [2.25, 5.74, 46.04], [-0.27, 6.72, 46.04], [-5.44, 6.21, 44.49], [-3.29, 9.25, 44.49], [-1.15, 3.18, 44.49], [1.0, 6.21, 44.49], [-5.46, 8.5, 44.49], [-5.41, 3.92, 44.49], [-2.94, 2.17, 44.49], [0.64, 4.19, 44.49], [-7.98, 5.74, 44.49], [-2.9, 6.69, 44.49], [-0.27, 2.17, 42.9], [-2.02, 4.2, 42.9], [-0.25, 6.7, 42.9], [2.24, 5.73, 42.9], [-4.37, 3.18, 42.56], [2.07, 3.18, 42.56], [-0.08, 0.15, 42.56], [-2.22, 6.22, 42.56], [-4.17, 10.26, 42.22], [-2.42, 8.23, 42.22], [-4.19, 5.73, 42.22], [-6.69, 6.7, 42.22], [0.99, 6.21, 40.63], [-1.15, 3.18, 40.63], [-3.29, 9.25, 40.63], [-5.44, 6.21, 40.63], [-3.32, 2.44, 40.63], [1.02, 3.92, 40.63], [-5.08, 8.24, 40.63], [-5.8, 4.19, 40.63], [-1.54, 5.74, 40.63], [-0.76, 0.63, 40.63], [-2.42, 8.23, 39.04], [-4.17, 10.26, 39.04], [-6.69, 6.7, 39.04], [-4.19, 5.73, 39.04], [2.07, 3.18, 38.7], [-4.37, 3.18, 38.7], [-2.22, 6.21, 38.7], [-0.08, 0.15, 38.7], [-2.03, 4.2, 38.35], [-0.27, 2.17, 38.36], [2.24, 5.73, 38.35], [-0.25, 6.7, 38.35], [-5.5, 6.23, 36.84], [-3.32, 9.3, 36.77], [-1.12, 3.17, 36.79], [1.01, 6.18, 36.79], [-5.48, 8.51, 36.74], [-5.39, 3.94, 36.73], [-2.91, 2.14, 36.78], [0.66, 4.18, 36.77], [-7.98, 5.78, 36.75], [-2.95, 6.74, 36.73], [-0.32, 2.16, 35.17], [-2.11, 4.32, 35.43], [-0.25, 6.72, 35.18], [2.23, 5.74, 35.17], [-4.13, 3.1, 34.94], [1.97, 3.2, 34.76], [-0.13, 0.19, 34.72], [-2.18, 6.22, 34.88], [-4.22, 10.25, 34.57], [-2.34, 8.33, 34.5], [-4.13, 5.67, 34.23], [-6.69, 6.74, 34.44], [1.06, 6.14, 32.88], [-0.98, 2.92, 32.29], [-3.34, 9.22, 33.05], [-5.41, 6.34, 32.92], [-3.31, 2.49, 32.86], [0.92, 3.91, 32.88], [-5.12, 8.32, 32.81], [-6.42, 4.65, 32.42], [-1.5, 5.57, 32.98], [-0.85, 0.6, 32.84], [-2.35, 8.11, 31.68], [-4.3, 5.96, 31.11], [-4.69, 3.34, 31.16], [-2.15, 6.15, 31.22], [-2.3, 4.16, 30.71], [-0.2, 6.64, 30.72]], "relaxed_positions_A": [[-4.29, 6.03, 7.33], [-2.14, 10.52, 7.43], [-4.29, 9.08, 7.12], [-2.14, 9.09, 9.38], [-4.29, 7.57, 9.42], [-6.43, 6.08, 9.41], [-4.29, 6.07, 11.54], [-2.15, 10.61, 11.54], [-4.29, 9.1, 11.54], [-2.14, 9.1, 13.67], [-4.29, 7.58, 13.67], [-2.14, 6.07, 13.67], [-4.29, 12.13, 15.81], [-6.43, 4.55, 15.81], [-4.29, 9.1, 15.81], [-2.14, 9.1, 17.96], [-4.29, 7.58, 17.96], [-2.14, 6.07, 17.96], [-4.29, 6.07, 20.1], [-2.14, 10.62, 20.1], [-4.29, 9.1, 20.1], [-2.14, 9.1, 22.25], [-4.29, 7.58, 22.25], [-2.14, 6.07, 22.25], [-4.27, 6.06, 24.41], [-6.44, 4.56, 24.37], [-4.31, 9.09, 24.37], [-2.21, 9.07, 26.43], [-4.3, 7.55, 26.54], [-2.17, 6.06, 26.64], [-4.45, 6.16, 28.93], [-2.2, 10.59, 28.45], [-4.28, 9.14, 28.77], [-4.29, 12.1, 7.33], [2.14, 4.45, 7.43], [0.0, 3.01, 7.12], [-6.43, 9.09, 9.38], [-0.0, 1.51, 9.42], [2.14, 6.08, 9.41], [-8.58, 6.07, 11.54], [2.14, 4.55, 11.54], [-0.0, 3.03, 11.54], [-6.43, 9.1, 13.67], [0.0, 1.52, 13.67], [-6.43, 6.07, 13.67], [0.0, 6.07, 15.81], [2.14, 4.55, 15.81], [0.0, 3.03, 15.81], [2.14, 3.03, 17.96], [0.0, 1.52, 17.96], [-6.43, 6.07, 17.96], [0.0, 0.0, 20.1], [2.14, 4.55, 20.1], [0.0, 3.03, 20.1], [-6.43, 9.1, 22.25], [0.0, 1.52, 22.25], [-6.43, 6.07, 22.25], [-8.58, 6.06, 24.4], [2.15, 4.55, 24.39], [0.01, 3.02, 24.38], [-6.43, 9.12, 26.56], [0.01, 1.49, 26.52], [-6.42, 6.11, 26.53], [-8.59, 6.04, 28.6], [2.15, 4.52, 28.52], [0.01, 3.0, 28.75], [0.0, 6.03, 7.33], [-2.14, 4.45, 7.43], [0.0, 9.08, 7.12], [-2.14, 3.03, 9.38], [-0.0, 7.57, 9.42], [-2.15, 6.08, 9.41], [0.0, 6.07, 11.54], [-2.15, 4.55, 11.54], [-4.29, 3.03, 11.54], [-2.14, 3.03, 13.67], [0.0, 7.58, 13.67], [2.14, 6.07, 13.67], [-4.29, 6.07, 15.81], [-2.14, 4.55, 15.81], [0.0, 9.1, 15.81], [-2.14, 3.03, 17.96], [0.0, 7.58, 17.96], [2.14, 6.07, 17.96], [0.0, 6.07, 20.1], [-2.14, 4.55, 20.1], [0.0, 9.1, 20.1], [-2.14, 3.03, 22.25], [0.0, 7.58, 22.25], [2.14, 6.07, 22.25], [-0.02, 6.04, 24.38], [-2.15, 4.55, 24.41], [0.0, 9.09, 24.36], [-2.07, 3.04, 26.51], [-0.02, 7.51, 26.4], [2.12, 6.1, 26.53], [0.03, 6.14, 28.79], [-2.19, 4.64, 28.83], [-4.31, 3.14, 28.25], [-2.12, 4.1, 50.49], [-0.17, 6.84, 50.5], [-4.51, 3.31, 50.3], [-2.05, 6.11, 50.12], [-2.45, 8.16, 49.89], [-4.12, 5.8, 49.89], [1.08, 6.22, 48.52], [-1.12, 3.13, 48.5], [-3.27, 9.13, 48.32], [-5.31, 6.26, 48.31], [-3.53, 2.6, 48.44], [0.93, 4.0, 48.36], [-5.08, 8.26, 48.46], [-6.25, 4.53, 48.81], [-1.5, 5.72, 48.3], [-0.91, 0.75, 48.37], [-2.35, 8.25, 46.81], [-4.17, 10.26, 46.81], [-6.67, 6.73, 46.81], [-4.17, 5.67, 46.81], [2.05, 3.21, 46.55], [-4.22, 3.09, 46.34], [-2.17, 6.19, 46.39], [-0.1, 0.18, 46.54], [-2.03, 4.2, 46.07], [-0.27, 2.16, 46.07], [2.27, 5.74, 46.07], [-0.25, 6.73, 46.06], [-5.42, 6.21, 44.52], [-3.28, 9.25, 44.51], [-1.13, 3.18, 44.51], [1.01, 6.22, 44.51], [-5.45, 8.51, 44.52], [-5.4, 3.92, 44.52], [-2.92, 2.17, 44.51], [0.65, 4.19, 44.52], [-7.96, 5.74, 44.52], [-2.89, 6.7, 44.51], [-0.26, 2.17, 42.93], [-2.01, 4.2, 42.93], [-0.24, 6.7, 42.93], [2.26, 5.73, 42.92], [-4.35, 3.18, 42.58], [2.08, 3.18, 42.58], [-0.06, 0.15, 42.58], [-2.21, 6.22, 42.58], [-4.16, 10.26, 42.24], [-2.4, 8.23, 42.24], [-4.17, 5.73, 42.24], [-6.67, 6.7, 42.24], [1.01, 6.21, 40.65], [-1.13, 3.18, 40.65], [-3.28, 9.25, 40.65], [-5.42, 6.22, 40.65], [-3.3, 2.44, 40.65], [1.03, 3.92, 40.65], [-5.06, 8.24, 40.65], [-5.78, 4.19, 40.66], [-1.53, 5.74, 40.65], [-0.74, 0.63, 40.65], [-2.4, 8.23, 39.06], [-4.15, 10.27, 39.06], [-6.67, 6.7, 39.06], [-4.17, 5.73, 39.06], [2.08, 3.18, 38.72], [-4.35, 3.18, 38.72], [-2.2, 6.22, 38.72], [-0.06, 0.15, 38.72], [-2.01, 4.2, 38.38], [-0.26, 2.17, 38.38], [2.26, 5.73, 38.38], [-0.24, 6.7, 38.38], [-5.49, 6.24, 36.83], [-3.3, 9.3, 36.78], [-1.1, 3.17, 36.8], [1.03, 6.18, 36.8], [-5.47, 8.52, 36.76], [-5.37, 3.94, 36.76], [-2.89, 2.14, 36.81], [0.67, 4.18, 36.8], [-7.96, 5.78, 36.77], [-2.94, 6.74, 36.75], [-0.3, 2.16, 35.2], [-2.09, 4.33, 35.47], [-0.23, 6.71, 35.2], [2.25, 5.73, 35.2], [-4.11, 3.11, 34.96], [1.99, 3.19, 34.77], [-0.12, 0.19, 34.73], [-2.17, 6.23, 34.88], [-4.2, 10.25, 34.59], [-2.32, 8.34, 34.53], [-4.13, 5.68, 34.23], [-6.67, 6.74, 34.45], [1.04, 6.15, 32.92], [-0.96, 2.91, 32.28], [-3.32, 9.22, 33.06], [-5.39, 6.35, 32.91], [-3.29, 2.48, 32.89], [0.94, 3.91, 32.9], [-5.09, 8.31, 32.84], [-6.39, 4.65, 32.44], [-1.5, 5.58, 32.99], [-0.85, 0.6, 32.87], [-2.32, 8.08, 31.72], [-4.31, 5.98, 31.07], [-4.64, 3.33, 31.2], [-2.13, 6.14, 31.2], [-2.31, 4.14, 30.76], [-0.17, 6.59, 30.73]], "largest_force_eV_per_A": 0.061}, "notes_on_the_results": {"warnings": ["In the slab of La₂Hf₂O₇, the elements' potentials have shifted from the bulk's by amounts that differ by 0.27 eV, and their mean places its edges.", "La₂Hf₂O₇'s bare levels, and so the dipole, are those of its partly filled plane, and may be far from a real surface's. So may the line-up, where the crystals hardly bond."]}, "run_times": ["structure search with the learned potential PET-MAD and D3 (209 atoms): 659 s on 16 vCPUs (AMD EPYC).", "r²SCAN+rVV10 potentials and edges of a bulk crystal in our DFT code, 2 runs (3 to 22 atoms): 5 to 9 s each on 16 vCPUs (AMD EPYC).", "HSE06 band edges of a bulk crystal in our DFT code (3 atoms): 17 s on 16 vCPUs (AMD EPYC).", "HSE06 band edges of a bulk crystal in our DFT code (22 atoms): 20 s on 60 vCPUs (AMD EPYC).", "r²SCAN+rVV10 relaxation of a slab in our DFT code, 3 runs (99 to 209 atoms): 103 to 860 s each on 16 vCPUs (AMD EPYC).", "r²SCAN+rVV10 single point of a slab in our DFT code, 3 runs (99 to 209 atoms): 103 to 544 s each on 16 vCPUs (AMD EPYC)."]}